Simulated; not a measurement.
{"formula": "KOs2O8", "space_group": "P-1", "property": "orbital make-up of the electronic states", "method": {"name": "r²SCAN+rVV10, with Löwdin's projections of the states", "program": "our DFT code", "known_error": "In our tests on 61 crystals, our DFT code and VASP agreed within 0.05 eV on a centre and 1 point on a share nine times in ten, but another choice of orbitals often changes a share by 10 to 60% of itself, and typically moves a centre by 0.1 eV, or by 0.3 for an early metal's d and 0.7 for a metal's p."}, "notes": ["Our DFT code projects the states on free atoms' orbitals, made orthogonal by Löwdin's method, and our own script averages over energy, so counts and shares are approximate.", "A shell's centre is the mean energy of the middle 80% of its filled states, over all its element's atoms, and its marks are the means around their 10% and 90% points. Its count includes its share of the bonds, so a formally empty shell has one too.", "What a shell has below the lowest energy that is counted, as in the 2s bands of N, O and F, is left out, so its count can be short.", "Energies are from the Fermi level, and states are counted down to −12 eV, or −17 for K 3p. A shell may have gaps between its marks, so its centre is a mean and needn't be a level. Weight in a distant band can pull a mark far out, and the centre too.", "Densities of states are of both spins, and are converged to about 5%, except beside narrow peaks and in dips. Those at the Fermi level are averaged over about 0.1 eV, so beside a steep edge they take in its tail.", "The empty d shell of K isn't projected on, though those of Ca, Sr and Ba are. So the other atoms' figures take in part of that weight, and can read up to about a fifth higher than they would beside one of those three.", "The rest of the states lies in shells that aren't named, such as most elements' outer s, or in no orbital, as between the atoms. Most metals' empty p shells aren't projected on, so their neighbours' counts and shares take in part of that weight.", "These states are calculated without spin–orbit coupling, which would split Os 5d.", "The remaining notes are on the crystal's structure and ground state.", "Without a U, r²SCAN+rVV10 can turn an insulating oxide or halide with moments into a metal.", "r²SCAN+rVV10 can give a metal moments that are too large, or that the real one lacks, and can choose the wrong order."], "caution": "The crystal's structure or ground state is in some doubt; see the notes after the results.", "structure": {"cell": {"a": 4.884, "b": 5.61, "c": 7.073, "alpha": 111.22, "beta": 106.8, "gamma": 91.1}, "sites": [["K", "1a", 0, 0, 0], ["Os", "2i", 0.4203, 0.3326, 0.6894], ["O", "2i", 0.2135, 0.6762, 0.243], ["O", "2i", 0.2709, 0.2921, 0.4257], ["O", "2i", 0.2733, 0.0718, 0.7169], ["O", "2i", 0.3615, 0.6278, 0.8512]], "relaxed_in": "r²SCAN+rVV10", "starting_structure": "a guess, made by putting other elements into another crystal's structure, and relaxing or resizing it with learned potentials"}, "values": {"filled_shells": {"K 3p": {"electrons_per_atom": 6.0, "centre_eV": -13.44, "lower_mark_eV": -13.5, "upper_mark_eV": -13.4}, "Os 5d": {"electrons_per_atom": 4.7, "centre_eV": -8.01, "lower_mark_eV": -8.5, "upper_mark_eV": -6.2}, "O 2p": {"electrons_per_atom": 4.6, "centre_eV": -5.27, "lower_mark_eV": -8.2, "upper_mark_eV": -3.6}}, "states_at_the_fermi_level_per_eV_per_atom": 0.35, "mean_states_per_eV_per_atom_in_ranges_from_the_fermi_level": {"−1.5 to 0 eV": 0.06, "−0.3 to 0 eV": 0.29, "0 to 0.3 eV": 0.54, "0 to 1.5 eV": 0.43}, "shares_at_the_fermi_level_percent": {"O 2p": 56, "Os 5d": 41, "the rest": 3}, "states_at_the_fermi_level_per_eV_per_atom_of_its_element": {"Os 5d": 0.78, "O 2p": 0.26}}, "ground_state": {"method": "r²SCAN+rVV10", "program": "our DFT code", "energy_above_hull_meV_per_atom": 13, "magnetic_order": "ferromagnetic", "kind_of_order_is_decided_in_this_method": false}, "notes_on_the_results": {"notes": ["Within 1.5 eV of the Fermi level the density of states, per eV and atom and averaged over about 0.1 eV, is highest (1.00) at +0.55 eV. It stays above half of that from +0.12 to +0.83 eV. Unaveraged, it is under 0.002, as in a gap or a very light band, from about −3.32 to −0.37 eV.", "The remaining notes are on the crystal's structure and ground state.", "The crystal's relaxation began in space group P1 with 11 atoms in the primitive cell, and ended within 0.03 Å of the higher symmetry of space group P-1.", "The crystal's strongest bonds, judged by their lengths, formed layers before its relaxation, and now form a three-dimensional network.", "The magnetic order is undecided, since the lowest states are too close to rank with confidence.", "The ground state's Fermi level lies about 0.4 eV above a gap of about 3.0 eV, with 1 electron between them for every 11 atoms."]}, "run_times": {"this_property": ["Our DFT code, r²SCAN+rVV10 single point with density of states (11 atoms, 336 k-points, 2,002-point k-mesh for the density of states, spin-polarised): 5.1 min on 16 vCPUs (Intel Xeon)."]}}